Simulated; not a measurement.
{"formula": "Cm3AsS5Cl2", "space_group": "Cc", "property": "magnetic ordering temperature, exchange couplings and magnons", "method": {"name": "r²SCAN fit to collinear orders' energies, with a classical Monte Carlo", "program": "The DFT code and UppASD 6.0.2", "known_error": "Our tests had too few crystals with such spins to give its error."}, "notes": ["These values belong to the calculated collinear order, which may well not be the real one, and another order would have others.", "The couplings are from the energies of collinear orders, with the relaxed crystal held. 28 runs were made, in cells of up to 44 atoms. The k-meshes have 12 to 25 points.", "The Curie–Weiss temperature is much rougher than an ordering temperature, and can have the wrong sign where couplings compete.", "With the same couplings, quantum spins S would have mean-field and Curie–Weiss temperatures (S + 1)/S times as large as these classical ones.", "An element's sites are numbered as they come in the structure.", "The remaining notes are on the crystal's structure and ground state.", "Nearly all the compounds of Cm from which the hull is built are copies of like elements' compounds, so a missing competing phase is likelier than usual.", "The gap in r²SCAN is typically 20 to 30% too narrow, by our tests.", "r²SCAN can choose the wrong magnetic order, or give one to a crystal that really has none."], "caution": "The crystal's structure or ground state is in some doubt; see the notes after the results.", "structure": {"cell": {"a": 21.849, "b": 6.846, "c": 6.957, "beta": 98.83}, "sites": [["Cm", "4a", 0, 0.2015, 0], ["Cm", "4a", 0.1535, 0.2064, 0.6497], ["Cm", "4a", 0.3005, 0.2086, 0.1328], ["As", "4a", 0.4543, 0.1896, 0.9406], ["S", "4a", 0.0315, 0.4262, 0.6675], ["S", "4a", 0.0737, 0.0545, 0.3294], ["S", "4a", 0.2296, 0.0561, 0.3936], ["S", "4a", 0.3858, 0.0547, 0.4699], ["S", "4a", 0.4194, 0.4186, 0.1327], ["Cl", "4a", 0.1617, 0.3968, 0.0119], ["Cl", "4a", 0.2864, 0.4011, 0.7704]], "relaxed_in": "r²SCAN", "starting_structure": "a guess, made by putting other elements into another crystal's structure, with its cell estimated from like compounds, by learned potentials and a fit to DFT's volumes"}, "values": {"curie_temperature_K": null}, "ground_state": {"method": "r²SCAN", "program": "dft", "energy_above_hull_meV_per_atom": 0, "magnetic_order": "ferrimagnetic", "kind_of_order_is_decided_in_this_method": false}, "notes_on_the_results": {"notes": ["Because of the f moments of Cm, none of the figures below is given as a value.", "They are fitted to E = −Σ J e·e over pairs of unit vectors, so a positive J favours parallel spins. There are 18 couplings, out to 6.8 Å, which take in those of longer bonds. Of the couplings, 3 are too small to tell from none, and taken as none. The fit has no separate term for 4 bonds within that reach, the shortest at 6.49 Å, so their couplings are either missing or taken in by others. The fit misses the energies by 0.03 meV per spin, where those energies span 4.3 meV per spin. The spins are Cm1 7.0, Cm2 7.0 and Cm3 7.0 μB, by the orders' net moments. Spin–orbit coupling is left out, and the functional describes the f moments of Cm badly, so what follows may be far from the truth. One of the orders lies 0.51 meV per spin below the calculated order.", "The chief couplings in meV, each with the first atom's number of such neighbours and how their spins lie: Cm2–Cm3 −0.95 (1 at 4.28 Å, opposed), −1.93 (1 at 4.30 Å, opposed), +0.32 (1 at 5.15 Å, opposed), −0.17 (1 at 5.18 Å, opposed); Cm1–Cm2 −2.06 (1 at 4.37 Å, opposed), −0.94 (1 at 4.44 Å, opposed), −0.33 (1 at 5.20 Å, opposed), +0.41 (1 at 5.26 Å, opposed); Cm1–Cm1 −1.00 (2 at 4.44 Å, parallel), +0.27 (2 at 5.37 Å, parallel); Cm2–Cm2 −0.29 (2 at 4.48 Å, parallel), +0.10 (2 at 5.32 Å, parallel); Cm1–Cm3 −0.49 (1 at 4.74 Å, parallel), −0.11 (1 at 5.70 Å, parallel), −0.30 (1 at 5.76 Å, parallel).", "All of one atom's couplings add up to: Cm1 +0.56, Cm2 +5.30, Cm3 +1.84 meV. In such a sum each counts as positive where it favours this order. In the model, parallel spins lie 3.8 meV per spin above this order, with the structure held.", "Cooled in UppASD, the model ends in a spiral or canted state, 0.82 meV per spin below this order. That gain is 39.1% of the cooled state's energy. In that state the Cm1–Cm1 pairs at 4.44 Å that are parallel in this order have a mean cosine of −0.13, and the Cm1–Cm3 pairs at 4.74 Å that are parallel in this order have a mean cosine of −0.93.", "In a classical Monte Carlo (UppASD) the cooled state orders at 6.2 K, against 17 K in mean field. That state isn't the collinear order that was calculated. The Curie–Weiss temperature is −19 K for these classical spins. In a ferrimagnet the Curie–Weiss temperature describes only the susceptibility far above the transition, and says little about the transition itself.", "The remaining notes are on the crystal's structure and ground state.", "The magnetic order is undecided, since the lowest states are too close to rank with confidence.", "The gap depends on the order: in r²SCAN and on the same k-points, another state, with opposed spins and no net moment, has a gap that is 0.09 eV wider."]}, "run_times": {"this_property": ["r²SCAN single point, 28 runs (spin-polarised): from 49 s (22 atoms, 25 k-points) to 3.3 min (44 atoms, 12 k-points) on 16 vCPUs (Intel Xeon), summing to 49 min.", "UppASD, classical Heisenberg Monte Carlo temperature scan with the model's ground state (6 spins and 30 couplings per cell, supercells of some thousands of spins): 29 s on 16 vCPUs (AMD EPYC).", "Together these used 13 vCPU-hours."]}}